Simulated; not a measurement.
{"formula": "CmIBr2", "space_group": "C2/m", "property": "magnetic ground state among collinear orders", "method": {"name": "r²SCAN+rVV10", "program": "dft", "known_error": "On compounds of Ce, Yb and the actinides in our tests, it told rightly whether a magnet has a net moment or is an antiferromagnet in 29 of 41, and gave moments to 30 of 43 that have no magnetic order."}, "notes": ["The moments are spins alone, and a site's is that within a sphere whose radius is about 0.4 of its atom's shortest bond.", "The values with spin–orbit coupling rest on a further run, with no atom moved and the spins started along c. All the others leave it out.", "Nearly all the compounds of Cm from which the hull is built are copies of like elements' compounds, so a missing competing phase is likelier than usual.", "The gap of a halide in r²SCAN+rVV10 is typically 25 to 35% too narrow, by our tests.", "With spin–orbit coupling a gap in r²SCAN+rVV10 is usually too narrow, so it needn't be nearer the real one than the gap without."], "caution": "Some of these results are doubtful; see the notes after them.", "structure": {"cell": {"a": 7.24, "b": 13.173, "c": 6.9, "beta": 107.42}, "sites": [["Cm", "4g", 0, 0.168, 0], ["I", "4i", 0.2388, 0, 0.2726], ["Br", "8j", 0.2539, 0.1813, 0.7539]], "relaxed_in": "r²SCAN+rVV10", "starting_structure": "a guess, made by putting other elements into another crystal's structure, with its cell estimated from like compounds, by learned potentials and a fit to DFT's volumes"}, "values": {"magnetic_order": "antiferromagnetic", "kind_of_order_is_decided_in_this_method": true, "net_moment_μB_per_formula_unit": 0.0, "site_moments_μB": {"Cm": [6.74, -6.74]}, "with_spin_orbit": {"sizes_of_spin_moments_μB": {"Cm": 6.57}}, "without_it_on_the_same_k_points": {"sizes_of_spin_moments_μB": {"Cm": 6.74}}, "list_of_orders": [{"order": "spins opposed in all of the Cm–Cm pairs at 4.22 Å, all at 4.43 Å and all at 6.90 Å", "energy_meV_per_magnetic_atom": -8.3}, {"order": "the ground state's order (spins opposed in all of the Cm–Cm pairs at 4.22 Å, all at 4.43 Å and none at 6.90 Å)", "energy_meV_per_magnetic_atom": -8.3}, {"order": "spins opposed in all of the Cm–Cm pairs at 4.22 Å, none at 4.43 Å and none at 6.90 Å", "energy_meV_per_magnetic_atom": -6.4}, {"order": "spins opposed in all of the Cm–Cm pairs at 4.22 Å, none at 4.43 Å and all at 6.90 Å", "energy_meV_per_magnetic_atom": -6.4}, {"order": "parallel spins", "energy_meV_per_magnetic_atom": 0}]}, "ground_state": {"method": "r²SCAN+rVV10", "program": "dft", "energy_above_hull_meV_per_atom": 41}, "notes_on_the_results": {"notes": ["By their coarse meshes of k-points, the list's energies can be several meV off.", "Spins are opposed in all of the Cm–Cm pairs at 4.22 Å and in all at 4.43 Å. The spins form alternating (010) layers, 2.2 to 4.4 Å apart.", "This is the lowest state found from 12 collinear starts. The list's distances and energies, per Cm, are from rougher runs with fewer k-points, on the structure relaxed from parallel spins. With the two compared states relaxed and with the full k-points, this state lies 8.3 meV per Cm below parallel spins. The list leaves out further states, from −5.3 up."]}}